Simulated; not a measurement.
{"formula": "La2Pt2O5", "space_group": "P4_2/m", "property": "lattice thermal conductivity", "of": {"temperature_K": 600}, "method": {"name": "the phonons' Boltzmann equation with three-phonon, four-phonon and isotope scattering, and wave-like tunnelling between branches, on forces from r²SCAN", "program": "The DFT code, phono3py 4.13 and FourPhonon 1.3, with our own scripts for the force constants", "known_error": "In our test of r²SCAN near 300 K on 44 crystals that are bonded in three dimensions, it lay typically 13% above single crystals' measured values and 50% above polycrystals', and one in ten was off by a factor of 2."}, "notes": ["The crystal is taken as perfectly ordered, and any mixing of its elements on one kind of site, as in a solid solution, would usually lower the conductivity, and greatly if their masses differ widely.", "The conductivity is a mean over directions, for the perfect lattice as it is at 0 K, whether or not that survives to this temperature.", "The force constants were fitted to the forces in 78 randomly displaced supercells, with Born charges found by perturbation theory with r²SCAN.", "The strongest bonds set the cubic forces' share, which says little of a loosely held atom.", "The carriers' medians are weighted by the heat that each mode carries, and that of the free path needn't be the product of the other two. These medians follow whichever modes still carry the heat, so more scattering can raise them.", "Branches are counted from the lowest at each wavevector.", "The phonons' mesh has 441 wavevectors, and a listed mode's share of the heat is that of all its equivalent wavevectors together. The modes nearest Γ also stand for the longer waves that the mesh misses, so their shares, and those of the lowest frequencies, depend on the mesh.", "Tunnelling between branches is in the conductivity, and is left out of the shares of the heat and of the medians.", "An element's sites are numbered in the order in which the structure lists them.", "Wavevectors q are in the reciprocal axes of the conventional cell.", "The values leave out spin–orbit coupling.", "The remaining notes are on the crystal's structure and ground state.", "In our tests on compounds of Rh, Ir, Pd, Pt or Au with oxygen or a halogen, the gap in r²SCAN was typically 30 to 50% narrower than HSE06's, which may itself be too wide."], "values": {"conductivity_W_per_m_K": 4.1, "conductivity_by_axis_W_per_m_K": {"a": 3.4, "b": 3.4, "c": 5.6}, "isotopically_pure_conductivity_W_per_m_K": 4.2, "conductivity_in_100_nm_grains_W_per_m_K": 3.1, "conductivity_by_axis_within_one_100_nm_grain_W_per_m_K": {"a": 2.4, "b": 2.4, "c": 4.4}, "frequency_below_which_heat_is_carried_in_100_nm_grains_cm-1": {"50%": 68, "90%": 165}, "percent_of_heat_by_the_lowest_three_branches_in_100_nm_grains": 60, "lattice_thermal_diffusivity_mm2_per_s": 1.5, "isochoric_heat_capacity_MJ_per_m3_K": 2.76, "heat_carriers": {"median_free_path_nm": 24, "median_speed_km_per_s": 2.4, "median_lifetime_ps": 9.3, "percent_of_heat_capacity_that_carries_half_the_heat": 1.0}, "frequency_below_which_heat_is_carried_cm-1": {"50%": 55, "90%": 138}, "percent_of_heat_by_frequency_cm-1": {"0 to 50": 43, "50 to 100": 34, "100 to 150": 14, "150 to 200": 3, "200 to 250": 0, "250 to 300": 0, "300 to 350": 1, "over 350": 4}, "percent_of_heat_by_branch": {"1": 16, "2": 31, "3": 23, "4": 4, "5": 2, "6": 2, "7 to 54": 22}, "modes_that_carry_the_most_heat": [{"branch": 2, "at": "q = (1/7, 0, 1/9)", "equivalent_wavevectors": 8, "frequency_cm-1": 26, "speed_km_per_s": 2.7, "lifetime_ps": 63, "percent_of_heat": 5.6}, {"branch": 3, "at": "q = (1/7, 0, 0)", "equivalent_wavevectors": 4, "frequency_cm-1": 33, "speed_km_per_s": 4.5, "lifetime_ps": 31, "percent_of_heat": 4.7}, {"branch": 3, "at": "q = (0, 0, 1/9)", "equivalent_wavevectors": 2, "frequency_cm-1": 35, "speed_km_per_s": 5.2, "lifetime_ps": 36, "percent_of_heat": 3.4}, {"branch": 3, "at": "q = (1/7, 0, 1/9)", "equivalent_wavevectors": 8, "frequency_cm-1": 46, "speed_km_per_s": 4.5, "lifetime_ps": 12, "percent_of_heat": 2.9}, {"branch": 2, "at": "q = (1/7, 0, 0)", "equivalent_wavevectors": 4, "frequency_cm-1": 17, "speed_km_per_s": 2.7, "lifetime_ps": 53, "percent_of_heat": 2.9}, {"branch": 2, "at": "q = (1/7, 1/7, 1/9)", "equivalent_wavevectors": 8, "frequency_cm-1": 32, "speed_km_per_s": 2.6, "lifetime_ps": 36, "percent_of_heat": 2.8}, {"branch": 3, "at": "q = (1/7, 1/7, 0)", "equivalent_wavevectors": 4, "frequency_cm-1": 46, "speed_km_per_s": 4.2, "lifetime_ps": 18, "percent_of_heat": 2.0}, {"branch": 1, "at": "q = (1/7, 0, 1/9)", "equivalent_wavevectors": 8, "frequency_cm-1": 23, "speed_km_per_s": 2.5, "lifetime_ps": 23, "percent_of_heat": 1.7}], "heat_capacity_weighted_anharmonic_linewidth_percent_of_frequency": 2.2, "cubic_forces_at_classical_thermal_displacements_percent_of_harmonic": 23, "four_phonon_percent_of_heat_carrying_phonons_scattering": 8, "tunnelling_percent_of_conductivity": 9}, "structure": {"cell": {"a": 6.752, "c": 5.601}, "sites": [["La", "4j", 0.1065, 0.2615, 0], ["Pt", "4j", 0.4024, 0.6918, 0], ["O", "2e", 0, 0, 0.25], ["O", "8k", 0.2004, 0.5929, 0.2429]], "relaxed_in": "r²SCAN", "starting_structure": "a guess, made by putting other elements into another crystal's structure, and relaxing or resizing it with learned potentials"}, "ground_state": {"method": "r²SCAN", "program": "dft", "energy_above_hull_meV_per_atom": 0, "magnetic_order": "none"}, "notes_on_the_results": {"notes": ["The conductivity would be 9% higher without four-phonon scattering, and unchanged in the relaxation-time approximation.", "Our own correction for the longest sound waves, which phono3py's mesh samples poorly, gives 11% of the conductivity.", "The grains' walls are taken to scatter every phonon. The conductivity in grains includes 0.37 W/(m K) of tunnelling, which was calculated again with the walls' scattering added to the modes' widths. The values by axis within one grain include tunnelling.", "Tunnelling isn't calculated again for the mean values without four-phonon scattering and with one isotope of each element, but is held at 0.37 W/(m K).", "By the fitted force constants, the lowest optical mode at Γ is 91 cm⁻¹, moving the atoms mostly perpendicular to c, with 53% of its kinetic energy on La and 39% on Pt; and the lowest mode of the waves that double the cell, at X, is 52 cm⁻¹, moving the atoms mostly along c, with 78% of its kinetic energy on Pt, 11% on La and 11% on O (11% on O2). A mode can be low because its atoms are heavy, so these shares needn't show which atom is held most loosely.", "A separate calculation of its harmonic spectrum, by frozen waves, found no imaginary mode at its own wavevectors."]}, "run_times": {"this_property": ["Drawing of randomly displaced supercells: 2 s on 4 vCPUs (AMD EPYC).", "r²SCAN single point, 74 runs: from 10 s (54 atoms, 2×2×2 k-mesh) to 33 s (90 atoms, 2×2×2 k-mesh) on 16 vCPUs (AMD EPYC), summing to 21 min.", "r²SCAN single point, 8 runs: from 24 s (54 atoms, 4 k-points) to 44 s (90 atoms, 2 k-points) on 4 vCPUs (AMD EPYC), summing to 4.2 min.", "r²SCAN DFPT permittivity and Born charges with their ground state (18 atoms, 54 k-points, further k-points of its own for the field's response): 15 s on 16 vCPUs (AMD EPYC).", "phono3py and FourPhonon, phonon Boltzmann transport with three-phonon scattering and randomly sampled four-phonon processes, after a fit of force constants to given forces (18 atoms, 441 three-phonon q-points): 4.2 min on 16 vCPUs (Intel Xeon).", "Together these used 7.1 vCPU-hours."]}}